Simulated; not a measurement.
{"material": "I4/mmm Mn₃Ga(001) on Fm-3m MgSe(100)", "family": "metals on semiconductors and insulators", "design": {"substrate": "MgSe", "film": "Mn3Ga", "fit": 1}, "method": "One abrupt interface between two stoichiometric slabs in vacuum, at 0 K, with the film strained to the substrate. Indices are on the axes of each space group's standard setting. Each crystal was relaxed beforehand in r²SCAN+rVV10 in VASP. The learned potential PET-MAD ranked its faces and endings, and with D3 chose the arrangement, and but for magnetic metals and some other magnets set the film's thinning and inner displacements and each slab's far face, which DFT holds as they are. r²SCAN+rVV10 in our DFT code (PAW, 480 eV, dipole correction) relaxed up to 6 Å on each side of the interface, and the same atoms of each slab alone, for up to three pairs of endings. The values are those of the pair with the highest work of separation less the cost of its two cuts, which is the potential's less what the bare slabs gain in DFT. Band edges are those of the unstrained bulk crystals in HSE06, plus any spin–orbit shift from r²SCAN in VASP, lined up by the atoms' potentials in each slab's middle, and followed to the interface along any field there.", "check_against_measurements": {"summary": "The barriers were compared with published measurements on 249 pairs, whatever face was measured and with a pair's two barriers related by its measured gap, and were 0.45 eV off for electrons and 0.53 for holes (root mean square), with the largest misses on wide gaps. Their differences between two substrates under one metal beat predicting none, though for electrons only narrowly without the gaps of over 5 eV, but those between two metals on one substrate didn't: they were 0.44 eV off against 0.38, though 70% of those measured at 0.2 eV or more had the right sign. The works were compared with those of 62 pairs, mostly from liquid drops on ceramics or glass and then raised by 28% (the median by which the solid metals' calculated surface energies exceed their liquids' measured surface tensions), and were 0.76 J/m² too high on average, most of all on nitrides, SiC and diamond, and their differences were worse than predicting none (1.04 against 0.54 J/m²). The dipole is unchecked. Where two metals' barriers were calculated to differ by 0.65 eV or more, the measured difference was typically a third of that, so a ranking of metals is the calculation's, and may not hold in real contacts. The 25 electron barriers that were calculated at 0.6 eV or less, with 1.5 eV or more for holes, were 0.5 eV too low on average. About a fifth of the library was added after this comparison: most of its magnets, ordered alloys and semimetals, every crystal of over 24 atoms, and those with Pr, Nd or a noble gas. Eleven electron barriers with those metals, seven of them Cr's, were then 0.77 eV off, or 0.43 without Cr on BN, which was 2.2 eV too low. Three more were stopped unfinished.", "properties": {"electron barrier": {"bar": "missed, with an error in a change of substrate of 0.63 eV, against a bar of 0.40 and 1.31 for predicting no change", "least_change_taken_as_resolved": "0.65 eV"}, "hole barrier": {"bar": "missed, with an error in a change of substrate of 0.80 eV, against a bar of 0.40 and 1.71 for predicting no change", "least_change_taken_as_resolved": "0.8 eV"}}, "failed": {"a barrier's change between two metals on one substrate": "an error of 0.44 eV, against a bar of 0.40 and 0.38 for predicting no change", "work of separation": "an error in a change of 1.04 J/m², against a bar of 0.45 and 0.54 for predicting no change"}}, "known_limit": "Against measurements of liquid metals on crystals with a gap, this method's works of separation did worse than predicting no change. They are those of ideal, clean faces, and can be many times the measured ones, above all on diamond, SiC and nitrides. Our DFT code often warns that a k-mesh, which is shifted off Γ, lacks the crystal's symmetry. For 107 bulk crystals with that warning, the HSE06 gaps were within 0.1 eV of VASP's. Its effect on the slabs is untested.", "warnings": ["r²SCAN often makes a magnetic metal's moments too large, as it may Mn₃Ga's.", "Nothing tests how far the two crystals would react in time, or whether this interface could be grown. Other faces, endings or oxygen contents can give very different values."], "caution": "Some of these results are doubtful; see the notes after them.", "substrate": {"formula": "MgSe", "space_group": "Fm-3m", "lattice_lengths_A": [5.451, 5.451, 5.451], "face": "(100)", "cells_in_the_ending": 1, "outer_planes_before_relaxing": "MgSe, MgSe at 2.7 Å", "on_the_relaxed_bare_face": "each element's outermost atom lies at a depth of 0.0 Å for Se and 0.2 Å for Mg", "hse06_gap_eV": 2.54, "r2scan_rvv10_gap_without_spin_orbit_coupling_eV": 2.47, "spin_orbit_coupling_included": true, "bare_ionisation_energy_eV": 5.51, "bare_electron_affinity_eV": 2.98}, "film": {"formula": "Mn3Ga", "space_group": "I4/mmm", "lattice_lengths_A": [3.802, 3.802, 7.279], "face": "(001)", "cells_in_the_ending": 1, "outer_planes_before_relaxing": "Mn₂, MnGa at 1.8 Å", "on_the_relaxed_bare_face": "each element's outermost atom lies at a depth of 0.0 Å for Mn and 1.9 Å for Ga", "note": "The lattice lengths are the unstrained crystal's, and the bare levels the strained film's.", "bare_work_function_eV": 4.24}, "fit": "1 cell of Mn₃Ga(001) on 1 of MgSe(100), with [010] along [011], in 14.9 Å² and 30 atoms; the film is strained by +1.4% and +1.4% in the plane and −1.5% along its normal", "values": {"electron_barrier_eV": -0.08, "hole_barrier_eV": 2.61, "work_of_separation_J_per_m2": 1.18, "shortest_distance_across_A": 2.85, "interface_dipole_eV": 1.34}, "standard_errors": {"electron_barrier_eV": 0.44, "hole_barrier_eV": 0.44, "interface_dipole_eV": 0.41, "shortest_distance_across_A": 0.12}, "definitions": {"electron_barrier_eV": "The substrate's conduction edge less the Fermi level.", "hole_barrier_eV": "The Fermi level less the substrate's valence edge.", "work_of_separation_J_per_m2": "The energy to part the interface into two relaxed slabs, with the film still strained.", "shortest_distance_across_A": "The shortest distance between an atom of the substrate and one of the film.", "interface_dipole_eV": "How far joining raises the film's levels against the substrate's, from where a common vacuum level puts them.", "standard_errors": "Rough allowances for tied endings, a field in a slab, charge in r²SCAN's bands or a semimetal's gap on the k-mesh. They aren't statistical, and leave out the method's own error."}, "search": ["the learned potential PET-MAD, with D3's dispersion, relaxed 32 placings of 2 pairs of endings, and has a work of separation of 2.42 J/m² for this one", "MgSe ends, before relaxing and in one cell of its face, in MgSe, MgSe at 2.7 Å", "Mn₃Ga ends, before relaxing and in one cell of its face, in Mn₂, MnGa at 1.8 Å", "the potential has no spin, and was given V in place of Mn", "in the search, magnetic Mn₃Ga kept its bulk's structure throughout"], "other_endings": ["in the same DFT with Mn₃Ga ending in MnGa, Mn₂ at 1.8 Å, which ranks 0.01 J/m² behind: electron barrier 0.70 eV, hole barrier 1.83 eV, dipole +0.63 eV and work of separation 1.17 J/m², with a bare work function of 4.31 eV for Mn₃Ga and Mn–Se nearest across (its joined cell's furthest atom, of Ga, moved 0.17 Å)", "another pair of endings ties with the first, in this ranking or in the potential's alone, so its values could have come first"], "bonding": "shortest distance across 2.85 Å (Mn–Se, the film's atom first); contacts within 1.17 times their covalent radii and 0.7 Å of both atoms' shortest: Mn–Se 26.9 per nm² at 2.85–2.86 Å, Mn–Mg 26.9 per nm² at 2.93 Å", "magnetism": ["bulk Mn₃Ga is ferrimagnetic, with 3.7 µB on Mn (opposed) and 2.9 µB on Mn and 2.0 µB for each formula unit, which came lowest from 10 collinear starts in VASP's r²SCAN before it was relaxed, by 82 meV for each magnetic atom; longer and non-collinear orders weren't tried, and the real crystal's may differ", "in our DFT code's spheres, which differ from VASP's, its magnetic atoms nearest the interface have 3.5 µB on Mn, against 4.0 µB on Mn at the bare face; inside the slab they have 3.0 to 3.6 µB on Mn", "with spins started as in the bulk, the joined cell has 8.8 µB, and its parts 10.1"], "moments_of_the_structures_atoms_bohr_magnetons": [-0.0, 0.0, 0.0, 0.0, 0.0, 0.0, 0.0, 0.0, 0.0, 0.0, 0.01, 0.01, -0.05, 0.05, -3.99, 0.06, 2.83, 2.82, -3.63, -0.09, 2.98, 2.98, -3.61, -0.08, 2.71, 2.71, -3.68, -0.1, 3.49, 3.49], "structure": {"cell_A": [[3.854, 0.0, 0.0], [0.0, 3.854, 0.0], [0.0, 0.0, 44.8]], "symbols": "Mg Se Mg Se Mg Se Mg Se Mg Se Mg Se Mg Se Mn Ga Mn Mn Mn Ga Mn Mn Mn Ga Mn Mn Mn Ga Mn Mn", "substrate_atoms": 14, "positions_from_the_learned_potential_A": [[0.01, 3.85, 7.1], [1.93, 1.92, 6.89], [1.93, 1.93, 9.63], [3.85, 3.85, 9.73], [0.0, 3.85, 12.42], [1.93, 1.93, 12.42], [1.93, 1.93, 15.14], [0.0, 3.85, 15.14], [0.0, 3.85, 17.87], [1.93, 1.93, 17.87], [1.93, 1.93, 20.5], [3.85, 0.0, 20.69], [3.85, 3.85, 23.24], [1.92, 1.93, 23.49], [1.92, 1.92, 37.91], [3.85, 3.85, 37.91], [3.85, 1.92, 36.12], [1.92, 3.85, 36.12], [3.85, 3.85, 34.33], [1.92, 1.92, 34.33], [1.92, 3.85, 32.53], [3.85, 1.92, 32.53], [1.92, 1.92, 30.74], [3.85, 3.85, 30.74], [3.85, 1.92, 28.95], [1.92, 3.85, 28.95], [3.85, 3.85, 27.16], [1.92, 1.92, 27.16], [1.92, 3.85, 25.37], [3.85, 1.92, 25.37]], "relaxed_positions_A": [[0.01, 3.85, 7.1], [1.93, 1.92, 6.89], [1.93, 1.93, 9.63], [3.85, 3.85, 9.73], [0.0, 3.85, 12.42], [1.93, 1.93, 12.42], [1.93, 1.93, 15.14], [0.0, 3.85, 15.14], [0.0, 3.85, 17.87], [1.93, 1.93, 17.87], [1.93, 1.93, 20.58], [3.86, -0.0, 20.57], [3.85, 3.85, 23.22], [1.93, 1.93, 23.33], [1.92, 1.92, 37.93], [3.85, 3.85, 37.93], [3.85, 1.92, 36.14], [1.92, 3.85, 36.14], [3.85, 3.85, 34.35], [1.92, 1.92, 34.35], [1.92, 3.85, 32.55], [3.85, 1.92, 32.55], [1.92, 1.92, 30.76], [3.85, 3.85, 30.76], [3.85, 1.92, 29.01], [1.92, 3.85, 29.01], [3.85, 3.85, 27.24], [1.92, 1.92, 27.24], [1.92, 3.85, 25.43], [3.85, 1.93, 25.43]], "largest_force_eV_per_A": 0.051}, "notes_on_the_results": {"warnings": ["The Fermi level has reached r²SCAN's own conduction band, whose carriers hold it back, so the barriers are less sure. The edges are read just behind the relaxed atoms.", "A negative barrier's size isn't reliable, since the edges were corrected after the charge had settled, and the k-mesh misses the band's extremum. It means that there is little or no barrier, and that the other is about the gap."]}, "run_times": ["structure search with the learned potential PET-MAD and D3 (30 atoms): 73 s on 16 vCPUs (AMD EPYC).", "r²SCAN+rVV10 potentials and edges of a bulk crystal in our DFT code (2 atoms): 5 s on 16 vCPUs (AMD EPYC).", "HSE06 band edges of a bulk crystal in our DFT code (2 atoms): 6 s on 16 vCPUs (AMD EPYC).", "r²SCAN+rVV10 relaxation of a slab in our DFT code (30 atoms): 757 s on 16 vCPUs (AMD EPYC).", "r²SCAN+rVV10 single point of a slab in our DFT code, 5 runs (14 to 30 atoms): 17 to 146 s each on 16 vCPUs (AMD EPYC, Intel Xeon).", "r²SCAN+rVV10 relaxation of a slab in our DFT code, 4 runs (14 to 30 atoms): 31 to 155 s each on 16 vCPUs (AMD EPYC)."]}